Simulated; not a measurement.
{"series": "Adsorption of the chlorosilanes on fluorinated anatase TiO₂(001), with 4.7 terminal F per nm²", "what_changes": "the number of Cl", "about": "These values are gathered from the members' own records, and the series may have further members that aren't given here. A pair of members is compared in the methods that have both. The methods disagree on it if two put it in opposite orders, each by more than any stated margin, and it's otherwise too close to tell if one is within that margin. Signs are counted likewise. A percentage is null where the mean size is within the margin. Agreement between methods doesn't show that they're right.", "quantities": [{"quantity": "adsorption energy, in eV", "methods_and_checks": ["Plane-wave PAW DFT, with one adsorbate in a periodic slab's cell. A learned potential proposed the poses, r²SCAN+rVV10 relaxed the best, and the other functionals took its lowest structure, which they relaxed again on metals and left as it was elsewhere, so another form may be lower in them. Each value is for the lowest structure found in which the adsorbate stays whole, counted from the clean slab and the free adsorbate, and is negative for binding. A member that reacted in every start, or in effect in its lowest structure, is missing. Reactions weren't searched for and no barrier was calculated, so a member with no remark on a lower product may be only metastable too. Members can also differ in their cell, as each one's coverage shows, and unlike surfaces in their slab's thickness and in how fully they're ended."], "members": [{"member": "SiH4", "note": "0.8 per nm²; no bond to the surface; its class is unchecked against measurements", "r²SCAN+rVV10": -0.24, "rev-vdW-DF2": -0.19, "RPBE-D3": -0.3, "HSE06-D3": -0.32, "ωB97M-V": -0.27}, {"member": "SiH2Cl2", "note": "0.8 per nm²; Cl bonded to the surface's Ti at 2.36 Å, with 1 Si–Cl bond much stretched; the search also met a lower product of a reaction, at -0.92 eV in r²SCAN+rVV10; its class is unchecked against measurements; its own record has a doubt", "r²SCAN+rVV10": -0.88, "rev-vdW-DF2": -0.57, "RPBE-D3": -0.36, "HSE06-D3": -0.91, "ωB97M-V": -0.84}, {"member": "SiCl4", "note": "0.8 per nm²; Cl bonded to the surface's Ti at 2.42 Å; its class is unchecked against measurements", "r²SCAN+rVV10": -1.03, "rev-vdW-DF2": -0.72, "RPBE-D3": -0.41, "HSE06-D3": -1.1, "ωB97M-V": -1.01}], "agreement": {"margin": 0.05, "all methods": {"on_each_member's_sign": {"agree": 3, "disagree": 0}, "on_each_pair's_order": {"agree": 2, "disagree": 0, "too_close_to_tell": 1}}, "rev-vdW-DF2 against r²SCAN+rVV10": {"on_each_member's_sign": {"agree": 3, "disagree": 0}, "on_each_pair's_order": {"agree": 3, "disagree": 0}, "mean_difference": 0.223, "mean_absolute_difference_as_percent_of_the_mean_size": 31.2, "mean_absolute_difference_in_changes_between_members_as_percent_of_their_mean_size": 32.9}, "RPBE-D3 against r²SCAN+rVV10": {"on_each_member's_sign": {"agree": 3, "disagree": 0}, "on_each_pair's_order": {"agree": 2, "disagree": 0, "too_close_to_tell": 1}, "mean_difference": 0.36, "mean_absolute_difference_as_percent_of_the_mean_size": 55.8, "mean_absolute_difference_in_changes_between_members_as_percent_of_their_mean_size": 86.1}, "HSE06-D3 against r²SCAN+rVV10": {"on_each_member's_sign": {"agree": 3, "disagree": 0}, "on_each_pair's_order": {"agree": 3, "disagree": 0}, "mean_difference": -0.06, "mean_absolute_difference_as_percent_of_the_mean_size": 8.4, "mean_absolute_difference_in_changes_between_members_as_percent_of_their_mean_size": 6.3}, "ωB97M-V against r²SCAN+rVV10": {"on_each_member's_sign": {"agree": 3, "disagree": 0}, "on_each_pair's_order": {"agree": 3, "disagree": 0}, "mean_difference": 0.01, "mean_absolute_difference_as_percent_of_the_mean_size": 4.2, "mean_absolute_difference_in_changes_between_members_as_percent_of_their_mean_size": 8.9}}}]}